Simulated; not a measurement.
{"material": "P-6m2 MoP(10-11) on P4/nmm LaOF(001)", "family": "metals on semiconductors and insulators", "design": {"substrate": "LaOF", "film": "MoP", "fit": 1}, "method": "One abrupt interface between two stoichiometric slabs in vacuum, at 0 K, with the film strained to the substrate. Indices are on the axes of each space group's standard setting. Each crystal was relaxed beforehand in r²SCAN+rVV10 in VASP. The learned potential PET-MAD ranked its faces and endings, and with D3 chose the arrangement, and but for magnetic metals and some other magnets set the film's thinning and inner displacements and each slab's far face, which DFT holds as they are. r²SCAN+rVV10 in our DFT code (PAW, 480 eV, dipole correction) relaxed up to 6 Å on each side of the interface, and the same atoms of each slab alone, for up to three pairs of endings. The values are those of the pair with the highest work of separation less the cost of its two cuts, which is the potential's less what the bare slabs gain in DFT. Band edges are those of the unstrained bulk crystals in HSE06, plus any spin–orbit shift from r²SCAN in VASP, lined up by the atoms' potentials in each slab's middle, and followed to the interface along any field there.", "check_against_measurements": {"summary": "The barriers were compared with published measurements on 249 pairs, whatever face was measured and with a pair's two barriers related by its measured gap, and were 0.45 eV off for electrons and 0.53 for holes (root mean square), with the largest misses on wide gaps. Their differences between two substrates under one metal beat predicting none, though for electrons only narrowly without the gaps of over 5 eV, but those between two metals on one substrate didn't: they were 0.44 eV off against 0.38, though 70% of those measured at 0.2 eV or more had the right sign. The works were compared with those of 62 pairs, mostly from liquid drops on ceramics or glass and then raised by 28% (the median by which the solid metals' calculated surface energies exceed their liquids' measured surface tensions), and were 0.76 J/m² too high on average, most of all on nitrides, SiC and diamond, and their differences were worse than predicting none (1.04 against 0.54 J/m²). The dipole is unchecked. Where two metals' barriers were calculated to differ by 0.65 eV or more, the measured difference was typically a third of that, so a ranking of metals is the calculation's, and may not hold in real contacts. The 25 electron barriers that were calculated at 0.6 eV or less, with 1.5 eV or more for holes, were 0.5 eV too low on average. About a fifth of the library was added after this comparison: most of its magnets, ordered alloys and semimetals, every crystal of over 24 atoms, and those with Pr, Nd or a noble gas. Eleven electron barriers with those metals, seven of them Cr's, were then 0.77 eV off, or 0.43 without Cr on BN, which was 2.2 eV too low. Three more were stopped unfinished.", "properties": {"electron barrier": {"bar": "missed, with an error in a change of substrate of 0.63 eV, against a bar of 0.40 and 1.31 for predicting no change", "least_change_taken_as_resolved": "0.65 eV"}, "hole barrier": {"bar": "missed, with an error in a change of substrate of 0.80 eV, against a bar of 0.40 and 1.71 for predicting no change", "least_change_taken_as_resolved": "0.8 eV"}}, "failed": {"a barrier's change between two metals on one substrate": "an error of 0.44 eV, against a bar of 0.40 and 0.38 for predicting no change", "work of separation": "an error in a change of 1.04 J/m², against a bar of 0.45 and 0.54 for predicting no change"}}, "known_limit": "Against measurements of liquid metals on crystals with a gap, this method's works of separation did worse than predicting no change. They are those of ideal, clean faces, and can be many times the measured ones, above all on diamond, SiC and nitrides.", "warnings": ["Nothing tests how far the two crystals would react in time, or whether this interface could be grown. Other faces, endings or oxygen contents can give very different values."], "caution": "Some of these results are doubtful; see the notes after them.", "substrate": {"formula": "LaOF", "space_group": "P4/nmm", "lattice_lengths_A": [4.059, 4.059, 5.797], "face": "(001)", "cells_in_the_ending": 1, "outer_planes_before_relaxing": "F, La at 1.6 Å, O₂ at 2.9 Å (the cut goes through a plane of F₂, and leaves it partly filled, with F)", "on_the_relaxed_bare_face": "each element's outermost atom lies at a depth of 0.0 Å for F, 1.3 Å for La and 2.5 Å for O", "hse06_gap_eV": 6.39, "r2scan_rvv10_gap_without_spin_orbit_coupling_eV": 5.02, "spin_orbit_coupling_included": true, "bare_ionisation_energy_eV": 7.66, "bare_electron_affinity_eV": 1.26}, "film": {"formula": "MoP", "space_group": "P-6m2", "lattice_lengths_A": [3.229, 3.229, 3.18], "face": "(10-11)", "cells_in_the_ending": 1, "outer_planes_before_relaxing": "Mo, P at 0.4 Å, Mo at 2.1 Å, P at 2.5 Å", "on_the_relaxed_bare_face": "each element's outermost atom lies at a depth of 0.0 Å for Mo and 0.1 Å for P", "note": "The lattice lengths are the unstrained crystal's, and the bare levels the strained film's.", "bare_work_function_eV": 4.24}, "fit": "5 cells of MoP(10-11) on 4 of LaOF(001), with [10-1-2] along [100], in 65.9 Å² and 156 atoms; the film is strained by +0.5% and −4.2% in the plane and +1.2% along its normal", "values": {"electron_barrier_eV": 3.03, "hole_barrier_eV": 3.37, "work_of_separation_J_per_m2": 1.35, "shortest_distance_across_A": 2.14, "interface_dipole_eV": -0.05}, "standard_errors": {}, "definitions": {"electron_barrier_eV": "The substrate's conduction edge less the Fermi level.", "hole_barrier_eV": "The Fermi level less the substrate's valence edge.", "work_of_separation_J_per_m2": "The energy to part the interface into two relaxed slabs, with the film still strained.", "shortest_distance_across_A": "The shortest distance between an atom of the substrate and one of the film.", "interface_dipole_eV": "How far joining raises the film's levels against the substrate's, from where a common vacuum level puts them."}, "search": ["the learned potential PET-MAD, with D3's dispersion, relaxed 32 placings, and has a work of separation of 1.47 J/m² for this one", "LaOF ends, before relaxing and in one cell of its face, in F, La at 1.6 Å, O₂ at 2.9 Å (the cut goes through a plane of F₂, and leaves it partly filled, with F)", "MoP ends, before relaxing and in one cell of its face, in Mo, P at 0.4 Å, Mo at 2.1 Å, P at 2.5 Å"], "other_endings": [], "bonding": "shortest distance across 2.14 Å (Mo–F, the film's atom first); contacts within 1.17 times their covalent radii and 0.7 Å of both atoms' shortest: Mo–F 6.1 per nm² at 2.14–2.17 Å, P–La 7.6 per nm² at 3.25–3.60 Å, Mo–La 3.0 per nm² at 3.85–3.87 Å", "structure": {"cell_A": [[-8.117, 0.0, 0.0], [-4.059, -8.117, 0.0], [0.0, 0.0, 50.4]], "symbols": "F La O O La F F La O O La F F La O O La F F La O O La F F La O O La F F La O O La F F La O O La F F La O O La F F La O O La F F La O O La F F La O O La F F La O O La F F La O O La F F La O O La F F La O O La F F La O O La F P Mo P Mo P Mo P Mo P Mo P Mo P Mo P Mo P Mo P Mo P Mo P Mo P Mo P Mo P Mo P Mo P Mo P Mo P Mo P Mo P Mo P Mo P Mo P Mo P Mo P Mo P Mo P Mo P Mo P Mo", "substrate_atoms": 96, "positions_from_the_learned_potential_A": [[-8.09, -4.06, 7.58], [-8.12, -2.04, 8.94], [-8.12, -4.06, 10.33], [-6.09, -2.03, 10.09], [-6.09, -4.06, 11.47], [-8.12, -4.06, 13.13], [-6.09, -2.03, 13.13], [-8.12, -2.03, 14.78], [-8.12, -4.06, 16.03], [-6.09, -2.03, 16.03], [-6.09, -4.06, 17.29], [-8.12, -4.06, 18.93], [-6.09, -2.03, 18.93], [-8.12, -2.03, 20.58], [-8.12, -4.06, 21.83], [-6.09, -2.03, 21.83], [-6.09, -4.06, 23.08], [-8.12, -4.06, 24.73], [-6.09, -2.03, 24.73], [-8.13, -2.01, 26.42], [-8.12, -4.09, 27.55], [-6.1, -2.02, 27.66], [-6.08, -4.06, 28.86], [-4.1, -1.64, 29.76], [-4.03, -4.06, 7.58], [-4.06, -2.04, 8.94], [-4.06, -4.06, 10.33], [-2.03, -2.03, 10.09], [-2.03, -4.06, 11.47], [-4.06, -4.06, 13.13], [-2.03, -2.03, 13.13], [-4.06, -2.03, 14.78], [-4.06, -4.06, 16.03], [-2.03, -2.03, 16.03], [-2.03, -4.06, 17.29], [-4.06, -4.06, 18.93], [-2.03, -2.03, 18.93], [-4.06, -2.03, 20.58], [-4.06, -4.06, 21.83], [-2.03, -2.03, 21.83], [-2.03, -4.06, 23.08], [-4.06, -4.06, 24.73], [-2.03, -2.03, 24.73], [-4.06, -2.04, 26.35], [-4.06, -4.02, 27.55], [-2.03, -2.02, 27.68], [-10.14, -4.06, 28.85], [-8.08, -2.86, 29.85], [-4.03, -0.0, 7.58], [-8.12, -6.1, 8.94], [-8.12, -8.12, 10.33], [-6.09, -6.09, 10.09], [-2.03, -0.0, 11.47], [-4.06, 0.0, 13.13], [-6.09, -6.09, 13.13], [-8.12, -6.09, 14.78], [-4.06, 0.0, 16.03], [-6.09, -6.09, 16.03], [-2.03, 0.0, 17.29], [-4.06, 0.0, 18.93], [-6.09, -6.09, 18.93], [-8.12, -6.09, 20.58], [-4.06, 0.0, 21.83], [-6.09, -6.09, 21.83], [-2.03, 0.0, 23.08], [-4.06, 0.0, 24.73], [-6.09, -6.09, 24.73], [-8.12, -6.08, 26.34], [-8.12, -8.11, 27.54], [-6.09, -6.1, 27.68], [-6.2, -8.11, 28.9], [-4.02, -5.27, 29.85], [-8.09, -0.0, 7.58], [-4.06, -6.1, 8.94], [-4.06, -8.12, 10.33], [-10.15, -6.09, 10.09], [-6.09, -0.0, 11.47], [0.0, 0.0, 13.13], [-10.15, -6.09, 13.13], [-4.06, -6.09, 14.78], [0.0, 0.0, 16.03], [-10.15, -6.09, 16.03], [-6.09, 0.0, 17.29], [0.0, 0.0, 18.93], [-10.15, -6.09, 18.93], [-4.06, -6.09, 20.58], [0.0, 0.0, 21.83], [-10.15, -6.09, 21.83], [-6.09, 0.0, 23.08], [0.0, 0.0, 24.73], [-10.15, -6.09, 24.73], [-4.07, -6.1, 26.41], [-4.07, -8.11, 27.78], [-10.15, -6.09, 27.65], [-10.06, -8.11, 28.86], [-8.16, -6.47, 29.75], [-5.34, -8.11, 42.82], [-7.69, -8.11, 42.28], [-3.0, -1.62, 40.64], [-5.32, -8.11, 40.26], [-8.79, -1.62, 38.52], [-3.0, -1.62, 38.15], [-6.46, -8.11, 36.4], [-8.8, -1.62, 36.06], [-4.12, -1.62, 34.3], [-6.49, -8.11, 33.93], [-1.74, -1.57, 32.0], [-8.11, -3.18, 31.95], [-9.4, -6.49, 42.82], [-3.63, -6.49, 42.28], [-11.11, -8.11, 40.64], [-9.38, -6.49, 40.26], [-8.79, -8.11, 38.52], [-11.12, -8.11, 38.15], [-10.52, -6.49, 36.4], [-8.79, -8.11, 36.05], [-4.13, -8.11, 34.33], [-10.51, -6.48, 33.93], [-9.86, -8.11, 32.03], [-4.07, -1.62, 31.9], [-5.34, -4.86, 42.82], [-7.69, -4.86, 42.28], [-7.05, -6.49, 40.64], [-5.32, -4.86, 40.26], [-4.73, -6.49, 38.52], [-7.06, -6.49, 38.15], [-6.46, -4.86, 36.39], [-4.74, -6.49, 36.06], [-8.18, -6.48, 34.3], [-6.47, -4.86, 33.92], [-5.8, -6.54, 32.0], [-4.07, -8.12, 32.05], [-9.4, -3.24, 42.82], [-3.63, -3.24, 42.28], [-3.0, -4.86, 40.64], [-9.38, -3.24, 40.26], [-8.79, -4.86, 38.52], [-3.0, -4.86, 38.15], [-2.4, -3.24, 36.39], [-8.79, -4.86, 36.06], [-4.13, -4.87, 34.32], [-2.41, -3.25, 33.92], [-9.82, -4.83, 32.04], [-8.13, -6.49, 31.9], [-5.34, -1.62, 42.82], [-7.69, -1.62, 42.28], [-7.05, -3.24, 40.64], [-5.32, -1.62, 40.26], [-4.73, -3.24, 38.52], [-7.06, -3.24, 38.15], [-6.46, -1.61, 36.4], [-4.74, -3.24, 36.06], [-8.19, -3.23, 34.33], [-6.45, -1.63, 33.94], [-5.76, -3.28, 32.04], [-4.06, -4.92, 31.95]], "relaxed_positions_A": [[-8.09, -4.06, 7.58], [-8.12, -2.04, 8.94], [-8.12, -4.06, 10.33], [-6.09, -2.03, 10.09], [-6.09, -4.06, 11.47], [-8.12, -4.06, 13.13], [-6.09, -2.03, 13.13], [-8.12, -2.03, 14.78], [-8.12, -4.06, 16.03], [-6.09, -2.03, 16.03], [-6.09, -4.06, 17.29], [-8.12, -4.06, 18.93], [-6.09, -2.03, 18.93], [-8.12, -2.03, 20.58], [-8.12, -4.06, 21.83], [-6.09, -2.03, 21.83], [-6.09, -4.06, 23.08], [-8.12, -4.06, 24.73], [-6.09, -2.03, 24.73], [-8.13, -2.01, 26.41], [-8.13, -4.09, 27.53], [-6.1, -2.02, 27.64], [-6.09, -4.05, 28.84], [-4.1, -1.66, 29.76], [-4.03, -4.06, 7.58], [-4.06, -2.04, 8.94], [-4.06, -4.06, 10.33], [-2.03, -2.03, 10.09], [-2.03, -4.06, 11.47], [-4.06, -4.06, 13.13], [-2.03, -2.03, 13.13], [-4.06, -2.03, 14.78], [-4.06, -4.06, 16.03], [-2.03, -2.03, 16.03], [-2.03, -4.06, 17.29], [-4.06, -4.06, 18.93], [-2.03, -2.03, 18.93], [-4.06, -2.03, 20.58], [-4.06, -4.06, 21.83], [-2.03, -2.03, 21.83], [-2.03, -4.06, 23.08], [-4.06, -4.06, 24.73], [-2.03, -2.03, 24.73], [-4.06, -2.04, 26.34], [-4.07, -4.03, 27.53], [-2.03, -2.02, 27.67], [-10.15, -4.06, 28.84], [-8.12, -2.88, 29.86], [-4.03, -0.0, 7.58], [-8.12, -6.1, 8.94], [-8.12, -8.12, 10.33], [-6.09, -6.09, 10.09], [-2.03, -0.0, 11.47], [-4.06, 0.0, 13.13], [-6.09, -6.09, 13.13], [-8.12, -6.09, 14.78], [-4.06, 0.0, 16.03], [-6.09, -6.09, 16.03], [-2.03, 0.0, 17.29], [-4.06, 0.0, 18.93], [-6.09, -6.09, 18.93], [-8.12, -6.09, 20.58], [-4.06, 0.0, 21.83], [-6.09, -6.09, 21.83], [-2.03, 0.0, 23.08], [-4.06, 0.0, 24.73], [-6.09, -6.09, 24.73], [-8.12, -6.08, 26.34], [-8.12, -8.12, 27.52], [-6.09, -6.09, 27.67], [-6.2, -8.12, 28.88], [-4.06, -5.22, 29.85], [-8.09, -0.0, 7.58], [-4.06, -6.1, 8.94], [-4.06, -8.12, 10.33], [-10.15, -6.09, 10.09], [-6.09, -0.0, 11.47], [0.0, 0.0, 13.13], [-10.15, -6.09, 13.13], [-4.06, -6.09, 14.78], [0.0, 0.0, 16.03], [-10.15, -6.09, 16.03], [-6.09, 0.0, 17.29], [0.0, 0.0, 18.93], [-10.15, -6.09, 18.93], [-4.06, -6.09, 20.58], [0.0, 0.0, 21.83], [-10.15, -6.09, 21.83], [-6.09, 0.0, 23.08], [0.0, 0.0, 24.73], [-10.15, -6.09, 24.73], [-4.07, -6.1, 26.41], [-4.08, -8.11, 27.76], [-10.16, -6.09, 27.64], [-10.07, -8.11, 28.85], [-8.17, -6.46, 29.76], [-5.3, -8.11, 42.88], [-7.64, -8.11, 42.34], [-2.95, -1.62, 40.7], [-5.27, -8.11, 40.32], [-8.74, -1.62, 38.58], [-2.95, -1.62, 38.21], [-6.43, -8.12, 36.45], [-8.76, -1.62, 36.12], [-4.1, -1.63, 34.35], [-6.47, -8.11, 33.99], [-1.75, -1.57, 32.09], [-8.1, -3.19, 31.97], [-9.35, -6.49, 42.88], [-3.58, -6.49, 42.34], [-11.06, -8.11, 40.7], [-9.33, -6.49, 40.32], [-8.74, -8.11, 38.58], [-11.07, -8.11, 38.21], [-10.48, -6.49, 36.46], [-8.76, -8.11, 36.11], [-4.1, -8.12, 34.39], [-10.49, -6.47, 33.99], [-9.85, -8.1, 32.09], [-4.11, -1.65, 31.92], [-5.3, -4.87, 42.88], [-7.64, -4.86, 42.34], [-7.0, -6.49, 40.7], [-5.27, -4.87, 40.32], [-4.68, -6.49, 38.58], [-7.01, -6.49, 38.21], [-6.43, -4.87, 36.45], [-4.7, -6.5, 36.11], [-8.16, -6.49, 34.35], [-6.45, -4.87, 33.98], [-5.8, -6.55, 32.09], [-4.07, -8.12, 32.09], [-9.35, -3.24, 42.88], [-3.58, -3.24, 42.34], [-2.95, -4.86, 40.7], [-9.33, -3.24, 40.32], [-8.74, -4.86, 38.58], [-2.95, -4.87, 38.21], [-2.37, -3.24, 36.46], [-8.75, -4.86, 36.11], [-4.1, -4.88, 34.38], [-2.39, -3.25, 33.98], [-9.8, -4.8, 32.13], [-8.15, -6.47, 31.92], [-5.3, -1.62, 42.88], [-7.64, -1.62, 42.34], [-7.0, -3.24, 40.7], [-5.27, -1.62, 40.32], [-4.68, -3.24, 38.58], [-7.01, -3.24, 38.21], [-6.42, -1.62, 36.45], [-4.69, -3.24, 36.11], [-8.16, -3.23, 34.38], [-6.43, -1.63, 33.99], [-5.74, -3.32, 32.14], [-4.04, -4.95, 31.98]], "largest_force_eV_per_A": 0.073}, "notes_on_the_results": {"warnings": ["LaOF's bare levels, and so the dipole, are those of its partly filled plane, and may be far from a real surface's. So may the line-up, where the crystals hardly bond.", "The joined cell has rearranged, moving an atom of F in LaOF by 2.3 Å, and another search could end elsewhere."]}, "run_times": ["structure search with the learned potential PET-MAD and D3 (156 atoms): 295 s on 16 vCPUs (AMD EPYC).", "r²SCAN+rVV10 potentials and edges of a bulk crystal in our DFT code (6 atoms): 4 s on 16 vCPUs (AMD EPYC).", "HSE06 band edges of a bulk crystal in our DFT code (6 atoms): 8 s on 16 vCPUs (AMD EPYC).", "r²SCAN+rVV10 relaxation of a slab in our DFT code, 3 runs (60 to 156 atoms): 46 to 356 s each on 16 vCPUs (Intel Xeon).", "r²SCAN+rVV10 single point of a slab in our DFT code (156 atoms): 257 s on 60 vCPUs (Intel Xeon).", "r²SCAN+rVV10 single point of a slab in our DFT code, 2 runs (60 to 96 atoms): 90 to 103 s each on 16 vCPUs (Intel Xeon)."]}